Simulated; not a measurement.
{"formula": "RbSbP2S6", "space_group": "P2_1", "property": "orbital make-up of the electronic states", "method": {"name": "r²SCAN+rVV10, with Löwdin's projections of the states", "program": "our DFT code", "known_error": "In our tests on 61 crystals, our DFT code and VASP agreed within 0.05 eV on a centre and 1 point on a share nine times in ten, but another choice of orbitals often changes a share by 10 to 60% of itself, and typically moves a centre by 0.1 eV, or by 0.3 for an early metal's d and 0.7 for a metal's p."}, "notes": ["Our DFT code projects the states on free atoms' orbitals, made orthogonal by Löwdin's method, and our own script averages over energy, so counts and shares are approximate.", "A shell's centre is the mean energy of the middle 80% of its filled states, over all its element's atoms, and its marks are the means around their 10% and 90% points. Its count includes its share of the bonds, so a formally empty shell has one too.", "Energies are from the valence-band top, and states are counted down to −17 eV. A shell may have gaps between its marks, so its centre is a mean and needn't be a level. Weight in a distant band can pull a mark far out, and the centre too.", "The shares of the highest filled and the lowest empty state are means over any states that are degenerate with them. Those within 0.3 eV can differ, since a flatter band nearby can outweigh that state.", "The rest of the states lies in shells that aren't named, such as most elements' outer s, or in no orbital, as between the atoms. Most metals' empty p shells aren't projected on, so their neighbours' counts and shares take in part of that weight.", "These states are calculated without spin–orbit coupling, which would split Rb 4p and Sb 5p.", "The remaining notes are on the crystal's structure and ground state.", "The gap in r²SCAN+rVV10 is typically 20 to 30% too narrow, by our tests."], "structure": {"cell": {"a": 6.716, "b": 7.662, "c": 9.858, "beta": 92.02}, "sites": [["Rb", "2a", 0.205, 0, 0.004], ["Sb", "2a", 0.3102, 0.2796, 0.485], ["P", "2a", 0.1946, 0.7012, 0.3305], ["P", "2a", 0.288, 0.4775, 0.201], ["S", "2a", 0.0666, 0.2886, 0.7445], ["S", "2a", 0.0811, 0.2947, 0.2421], ["S", "2a", 0.1746, 0.587, 0.5207], ["S", "2a", 0.3094, 0.5536, 0.0118], ["S", "2a", 0.4127, 0.8881, 0.3274], ["S", "2a", 0.4545, 0.9001, 0.6947]], "relaxed_in": "r²SCAN+rVV10", "starting_structure": "a guess, made by putting other elements into another crystal's structure, and relaxing or resizing it with learned potentials"}, "values": {"filled_shells": {"Rb 4p": {"electrons_per_atom": 6.0, "centre_eV": -9.66, "lower_mark_eV": -9.8, "upper_mark_eV": -9.5}, "Sb 5s": {"electrons_per_atom": 1.9, "centre_eV": -7.71, "lower_mark_eV": -11.8, "upper_mark_eV": -1.2}, "Sb 5p": {"electrons_per_atom": 2.3, "centre_eV": null, "lower_mark_eV": null, "upper_mark_eV": -1.4}, "P 3p": {"electrons_per_atom": 2.9, "centre_eV": null, "lower_mark_eV": null, "upper_mark_eV": -2.5}, "S 3p": {"electrons_per_atom": 4.6, "centre_eV": -2.14, "lower_mark_eV": -6.0, "upper_mark_eV": -0.4}}, "shares_within_0.3_eV_of_the_valence_band_top_percent": {"S 3p": 89, "Sb 5s": 3, "P 3p": 2, "Sb 5p": 2, "the rest": 4}, "shares_within_0.3_eV_of_the_conduction_band_bottom_percent": {"Sb 5p": 45, "S 3p": 28, "P 3p": 10, "Sb 5s": 1, "the rest": 18}, "shares_of_the_highest_filled_state_percent": {"S 3p": 91, "P 3p": 4, "Sb 5s": 1, "Sb 5p": 1, "the rest": 4}, "shares_of_the_lowest_empty_state_percent": {"Sb 5p": 40, "S 3p": 25, "P 3p": 16, "the rest": 19}}, "ground_state": {"method": "r²SCAN+rVV10", "program": "our DFT code", "energy_above_hull_meV_per_atom": 0, "magnetic_order": "none"}, "notes_on_the_results": {"notes": ["Part of Sb 5p lies far down, among the s bands, which pull its lower mark down to −11.1 eV, and can pull its centre too, which comes out at −3.89 eV, so neither is given as a value.", "Part of P 3p lies far down, among the s bands, which pull its lower mark down to −13.0 eV, and can pull its centre too, which comes out at −6.89 eV, so neither is given as a value.", "The highest energy at which Rb 4p holds most of the states is −9.47 eV, with no empty range between that and the next filled states."]}, "run_times": {"this_property": ["Our DFT code, r²SCAN+rVV10 single point with density of states (20 atoms, 48 k-points, 432-point k-mesh for the density of states): 3.2 min on 16 vCPUs (Intel Xeon)."]}}